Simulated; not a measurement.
{"series": "Pairs of Li on a site of Mg with a defect on a site of Mg in rock-salt MgO, at the charge 0", "what_changes": "the partner", "about": "These values are gathered from the members' own records, and the series may have further members that aren't given here. A pair of members is compared in the methods that have both. The methods disagree on it if two put it in opposite orders, each by more than any stated margin, and it's otherwise too close to tell if one is within that margin. Signs are counted likewise. A percentage is null where the mean size is within the margin. Agreement between methods doesn't show that they're right.", "quantities": [{"quantity": "the relaxation volume, in Å³", "methods_and_checks": ["Plane-wave PAW DFT, from supercells' stresses, with each method on its own lattice. Against measurements, and as a share of their mean size, HSE06 missed the volumes of 12 dopants in Si, Ge, GaAs and diamond by 20% on average, the pressure shifts of 16 levels in Si, Ge, GaAs and InP by 19%, and the traceless dipoles of 6 defects in Si and diamond by 26%, with every clear sign right. Most of those levels' shifts are largely the band's own. No other host was checked, and so no oxide or nitride."], "members": [{"member": "Al on a site of Mg", "HSE06": -4.8, "DD-r²SCAN": -4.7, "r²SCAN": -4.8, "HSEsol": -4.8}, {"member": "B on a site of Mg", "HSE06": 0.7, "DD-r²SCAN": 0.3, "r²SCAN": 0.4, "HSEsol": 0.2}, {"member": "Ga on a site of Mg", "HSE06": -2.0, "DD-r²SCAN": -2.1, "r²SCAN": -2.0, "HSEsol": -2.2}, {"member": "Li on a site of Mg", "HSE06": 1.2, "DD-r²SCAN": 1.6, "HSEsol": 0.7}, {"member": "Na on a site of Mg", "HSE06": 6.4, "DD-r²SCAN": 6.5, "HSEsol": 5.8}, {"member": "Sc on a site of Mg", "HSE06": 3.0, "DD-r²SCAN": 3.3, "r²SCAN": 3.0, "HSEsol": 2.8}, {"member": "Ti on a site of Mg", "HSE06": 0.6, "DD-r²SCAN": 1.0, "r²SCAN": 0.6}, {"member": "a vacancy of Mg", "HSE06": 4.6, "DD-r²SCAN": 4.2, "r²SCAN": 3.7, "HSEsol": 3.9}], "agreement": {"margin": 0.7, "all methods": {"on_each_member's_sign": {"agree": 5, "disagree": 0, "too_close_to_tell": 3}, "on_each_pair's_order": {"agree": 24, "disagree": 0, "too_close_to_tell": 4}}, "DD-r²SCAN against HSE06": {"on_each_member's_sign": {"agree": 6, "disagree": 0, "too_close_to_tell": 2}, "on_each_pair's_order": {"agree": 25, "disagree": 0, "too_close_to_tell": 3}, "mean_difference": 0.05, "mean_absolute_difference_as_percent_of_the_mean_size": 9.4, "mean_absolute_difference_in_changes_between_members_as_percent_of_their_mean_size": 9.1}, "HSEsol against HSE06": {"on_each_member's_sign": {"agree": 5, "disagree": 0, "too_close_to_tell": 2}, "on_each_pair's_order": {"agree": 20, "disagree": 0, "too_close_to_tell": 1}, "mean_difference": -0.386, "mean_absolute_difference_as_percent_of_the_mean_size": 11.9, "mean_absolute_difference_in_changes_between_members_as_percent_of_their_mean_size": 6.5}, "r²SCAN against HSE06": {"on_each_member's_sign": {"agree": 4, "disagree": 0, "too_close_to_tell": 2}, "on_each_pair's_order": {"agree": 13, "disagree": 0, "too_close_to_tell": 2}, "mean_difference": -0.2, "mean_absolute_difference_as_percent_of_the_mean_size": 7.6, "mean_absolute_difference_in_changes_between_members_as_percent_of_their_mean_size": 8.7}}}]}